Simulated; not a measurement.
{"film": "amorphous SnO₂", "defect": "one H in an oxygen vacancy", "series": "Single H atoms in oxygen vacancies in amorphous SnO₂, from site to site", "method": "Plane-wave PAW DFT in our DFT code, at the one k-point (¼, ¼, ¼) and at the film's own fixed lattice. r²SCAN found the structures, with the middle of a smooth cutoff at 330 eV in the searches and then at 540 eV. HSE06, DD-PBE0 and HISS are single points at those structures, at 510 eV. DD-PBE0 has 1/ε∞ = 0.259 of exact exchange, by the film's calculated ε∞, and HISS is a double range-separated hybrid. An even number of electrons was relaxed without spin, and then tested for a lower magnetic state in r²SCAN, but in the hybrids only at saddles with a narrow gap. \"HSE06, relaxed\" is no single point, but has each structure converged again in HSE06. At each charge DFT relaxed starting structures about the site, and for a full shell that stayed there a learned potential proposed more. The lowest form at the site was taken, which needn't be the lowest in the cell. Where hops were searched, it then settled, step by step, into any lower minimum that it reaches with its electrons kept, either over less than 0.2 eV or, if that minimum is no hop away, by a way no higher than its lowest hop. Values are for the settled form unless they say otherwise. Only forms with the H on metal were searched, and a hydroxyl beside trapped electrons may lie lower, as one did by 1.1 eV in r²SCAN in a cell of amorphous SnO₂. Further electrons count as the defect's if a metal within 4.2 Å of the H has a good share of them, so their trap may be a new bond beside it. Some starts at −1 moved metals, an O or the H by 1 to 3 Å to make room for one, and how fast such a form arises is unknown. The learned potential followed up only the first round of those starts, and only where that gave a new or lower form. A hop moves an O or H by over 1.5 Å to another site, or changes what an H is bonded to. It keeps any trapped electrons at every minimum and saddle on its way, and in r²SCAN has a barrier back of at least 0.15 eV. Its barrier is r²SCAN's highest saddle over the start, with no zero-point energy or correction for images. Where it has several, those within 0.1 eV of that one were tested too, and some lower ones, as where its prefactor is large. Its rate adds the waiting time over any of them that lengthens the wait by a quarter or more in some method. An untested one may still be the slowest. A rate is along that one way, and counts no time in any minimum but the start. A hop's end may fall further. A single hop may be undone, so these aren't the activation energies of diffusion. Climbing-image nudged elastic bands (NEBs) ran towards the likeliest neighbouring minima. A saddle was sought at each hump, and any that converged was relaxed down both sides, until saddles, or NEBs with no hump, joined the two ends, or a few rounds had run. The lowest hops found are given, with each sort of end in turn. Rates are from harmonic transition-state theory with quantum modes and no thermal expansion, times Skodje and Truhlar's tunnelling factor for a parabolic barrier. A prefactor is one saddle's rate divided by exp(−barrier/kT), so it includes the zero-point energy, which the barrier leaves out. Every method's rate has r²SCAN's prefactor, in which any other mode within 15 cm⁻¹ of zero counts as 15. The modes are the whole cell's, at the lower cutoff. Structures and charges are r²SCAN's. A metal counts as bonded to O and to H within 2.6 and 2.35 Å for Sn. A bond to O is broken or made if it passes that by 0.15 Å on both sides. Coordinates are in Å from the O, the vacant site, the H or the middle of two H.", "film's_making": "The film is modelled by 6 cubic and periodic cells of 156 atoms, with no surface and no hydrogen of their own. They're fully oxidised (Sn at +4), so no cation dopes them, and they have no carriers. A learned potential cooled each from a melt, at 30 K/ps from 1,900 to 700 K, at no pressure. r²SCAN relaxed the cells to zero pressure, though a cube keeps a shear stress, mostly of 1 to 2 GPa, and aged them: it put a vacancy (neutral, and +2) or a proton at each O, or a hydride beside each metal atom, relaxed, undid that and relaxed again, and kept forms that were over 0.04 eV lower with no O–O or metal–metal bond. A wider search can still find lower ones. A sputtered or ALD film isn't made so, and its structure may differ.", "known_errors": "A random sample of defects was repeated, across some tens of amorphous oxides of In or Sn with various other cations. At the same structures, 55 r²SCAN barriers differed in VASP by 0.04 eV (root mean square; 5% of their mean). Against the RPA at the same structures, 227 barriers differed by 14% of their mean in r²SCAN, 8% in HSE06, 7% in DD-PBE0 and 18% in HISS (root mean squares). On average r²SCAN's were 7% lower, and HISS's 7% higher. The following tests are of the same methods in amorphous In–Ga–Zn oxides, and not in this film. At 34 sites r²SCAN's search was repeated with twice the effort and another seed. Of their 50 lowest barriers, 37 stayed within 0.05 eV. The rest moved by a median of 24%, and three several-fold, mostly as the defect began in another form. At the full cutoff and with opposite finite differences, 12 hops' r²SCAN prefactors moved by 0.08 of a decade (root mean square; 20%), but the harmonic approximation itself wasn't tested. Converged again in cells eight times as large, in r²SCAN at the lower cutoff, 61 barriers moved by 0.10 eV (root mean square; 12% of their mean), and most where the defect rearranges the film widely. Nine more had saddles whose filled level lay over r²SCAN's conduction edge or within 0.3 eV of it, and at least four of those ionised. Even with their electrons kept at the defect, the nine fell by 25% on average (17% in HSE06 at those structures), and two by over 75%.", "lab_check": "Nothing that this method gives for defects in this film has been checked against measurements. Against six measured amorphous oxides with Sn or Mg, HSE06's gaps were on average 31% too narrow, and HISS's and DD-PBE0's 12 and 15% off (root mean squares). What follows is of the same method in oxides of In, Ga and Zn alone. We found no measured barrier or rate that is known to be this defect's, so these values are unchecked. Models of films' anneals and transistors' drift that were built on like calculations have missed their tests against measurements.", "cell": {"atoms": "Sn52 O104", "side_Å": 12.62, "film's_density_g/cm³": 6.41}, "site": "cell 4, site 154 (Sn2), an O that was chosen at random, apart from its cell's others", "charges": [{"charge": "+1", "start": {"vacant_O_site_in_the_perfect_film": {"its_metals_(and_how_many_O_each_has)": "Sn at 1.92 Å (5 O), Sn at 1.97 Å (5 O)", "Bader_charge_e": -1.24, "electron's_potential_energy_over_the_mean_at_O_eV": 0.44}, "hydrogen_is": "H on metal", "hydrogen": [{"nearest_O_Å": 2.652, "its_metals": "Sn at 1.69 Å (4 O)", "Bader_charge_e": -0.26}]}, "search": "49 relaxations at neighbouring places, 42 NEBs and 50 saddles", "hops": [{"hop": "from H on metal to a hydroxyl", "saddles_on_the_way": 1, "H_moves_Å": [2.05], "film's_change": {"furthest_move": "Sn by 0.23 Å"}, "saddle": {"its_unstable_mode_moves_most": "H", "hydrogen": [{"nearest_O_Å": 1.551, "its_metals": "Sn at 1.82 Å (4 O)", "Bader_charge_e": 0.05}], "atoms_within_3.5_Å_of_the_moving_H_xyz": "H 0.00 0.00 0.00; O -1.43 0.09 0.59; Sn 1.61 0.44 0.72; O 0.47 0.33 2.45; O -1.33 1.83 -1.41; Sn -1.44 -0.39 2.54; O 1.55 2.52 0.04; Sn -2.76 1.38 -0.15; O -0.24 -0.66 -3.10; O 0.46 -2.95 1.30; O 3.02 -1.05 1.11; O -0.99 -3.04 -1.34; Sn 0.53 -2.41 -2.46", "imaginary_wavenumber_cm⁻¹": 997}, "end": {"hydrogen_is": "a hydroxyl", "hydrogen": [{"nearest_O_Å": 0.973, "next_O_Å": 2.29, "between_those_O_Å": 2.59, "nearest_O's_metals": "Sn at 2.04 Å (5 O), Sn at 2.09 Å (6 O)", "Bader_charge_e": 0.59}], "trapped_electrons": {"of_the_highest_filled_level": "Sn with 4 O has 37% (and gains 1.03 e)"}}, "end_over_the_start_eV": {"r²SCAN": -0.56, "HSE06": -0.58, "DD-PBE0": -0.57, "HISS": -0.44}, "barrier_eV": {"r²SCAN": 0.54, "HSE06": 0.59, "DD-PBE0": 0.61, "HISS": 0.74, "HSE06, relaxed": 0.59}, "barrier's_range_across_methods": {"eV": 0.2, "percent_of_their_mean": 32}, "zero-point_change_eV": -0.06, "rates": {"100 °C": {"prefactor_THz": 61.0, "log10_of_the_rate_per_second": {"r²SCAN": 6.5, "HSE06": 5.8, "DD-PBE0": 5.6, "HISS": 3.8, "HSE06, relaxed": 5.8}, "range_in_decades": 2.6, "H's_rate_over_D's": 2.6}, "250 °C": {"prefactor_THz": 29.0, "log10_of_the_rate_per_second": {"r²SCAN": 8.2, "HSE06": 7.8, "DD-PBE0": 7.6, "HISS": 6.4, "HSE06, relaxed": 7.8}, "range_in_decades": 1.9, "H's_rate_over_D's": 1.9}, "400 °C": {"prefactor_THz": 21.0, "log10_of_the_rate_per_second": {"r²SCAN": 9.3, "HSE06": 8.9, "DD-PBE0": 8.8, "HISS": 7.8, "HSE06, relaxed": 8.9}, "range_in_decades": 1.5, "H's_rate_over_D's": 1.7}}, "notes": ["At the end, relaxing in HSE06 led to another structure, with a move of 1.8 Å, so that has no value."]}, {"hop": "from H on metal to a hydroxyl", "saddles_on_the_way": 1, "H_moves_Å": [1.98], "film's_change": {"furthest_move": "Sn by 0.35 Å"}, "saddle": {"its_unstable_mode_moves_most": "H", "hydrogen": [{"nearest_O_Å": 1.461, "its_metals": "Sn at 1.90 Å (4 O)", "Bader_charge_e": 0.12}], "atoms_within_3.5_Å_of_the_moving_H_xyz": "H 0.00 0.00 0.00; O 0.27 -1.34 -0.51; Sn -0.10 1.30 1.38; O 1.27 -0.24 2.07; Sn -1.34 -1.52 -1.72; Sn 0.71 -2.17 1.87; O -2.08 0.24 -2.35; O -1.34 -2.09 2.11; Sn 1.51 -2.44 -2.00", "imaginary_wavenumber_cm⁻¹": 1073}, "end": {"hydrogen_is": "a hydroxyl", "hydrogen": [{"nearest_O_Å": 0.978, "next_O_Å": 2.48, "between_those_O_Å": 2.93, "nearest_O's_metals": "Sn at 2.09 Å (5 O), Sn at 2.22 Å (6 O)", "Bader_charge_e": 0.6}], "trapped_electrons": {"of_the_highest_filled_level": "Sn with 4 O has 37% (and gains 1.02 e)"}}, "end_over_the_start_eV": {"r²SCAN": -0.11, "HSE06": -0.22, "DD-PBE0": -0.21, "HISS": -0.12, "HSE06, relaxed": -0.24}, "barrier_eV": {"r²SCAN": 0.69, "HSE06": 0.74, "DD-PBE0": 0.76, "HISS": 0.96, "HSE06, relaxed": 0.73}, "barrier's_range_across_methods": {"eV": 0.27, "percent_of_their_mean": 34}, "zero-point_change_eV": -0.08, "rates": {"100 °C": {"prefactor_THz": 240.0, "log10_of_the_rate_per_second": {"r²SCAN": 5.0, "HSE06": 4.4, "DD-PBE0": 4.1, "HISS": 1.4, "HSE06, relaxed": 4.5}, "range_in_decades": 3.6, "H's_rate_over_D's": 3.1}, "250 °C": {"prefactor_THz": 96.0, "log10_of_the_rate_per_second": {"r²SCAN": 7.3, "HSE06": 6.8, "DD-PBE0": 6.6, "HISS": 4.7, "HSE06, relaxed": 6.9}, "range_in_decades": 2.6, "H's_rate_over_D's": 2.1}, "400 °C": {"prefactor_THz": 65.0, "log10_of_the_rate_per_second": {"r²SCAN": 8.6, "HSE06": 8.3, "DD-PBE0": 8.1, "HISS": 6.6, "HSE06, relaxed": 8.3}, "range_in_decades": 2.0, "H's_rate_over_D's": 1.8}}}, {"hop": "H moves among the metals", "saddles_on_the_way": 2, "H_moves_Å": [3.13], "film's_change": {"furthest_move": "O by 1.45 Å", "move_over_0.5_Å": "7 O", "bonds_broken": "3 Sn–O", "bonds_made": "6 Sn–O"}, "saddle": {"its_unstable_mode_moves_most": "H", "hydrogen": [{"nearest_O_Å": 2.279, "its_metals": "Sn at 1.93 Å (6 O), Sn at 2.00 Å (5 O)", "Bader_charge_e": -0.41}], "atoms_within_3.5_Å_of_the_moving_H_xyz": "H 0.00 0.00 0.00; Sn 0.39 1.23 -1.44; Sn 1.28 -1.52 0.23; O 2.06 0.14 -0.96; O -0.98 -2.12 0.03; O -1.29 -0.55 -2.05; O -2.36 0.88 0.41; O -0.38 2.62 -0.05; Sn -2.51 -0.86 -0.61; O 0.14 1.12 2.51; O 0.53 -1.91 2.08; O 2.56 -0.53 1.48; Sn -1.85 1.43 2.29; O 0.70 0.12 -3.21; O -2.10 -0.71 2.50; Sn 1.37 -0.41 3.13; O -1.14 2.11 -2.52; O 2.06 2.54 1.21", "imaginary_wavenumber_cm⁻¹": 84}, "end": {"hydrogen_is": "H on metal", "hydrogen": [{"nearest_O_Å": 2.358, "its_metals": "Sn at 1.77 Å (5 O), Sn at 1.81 Å (5 O)", "Bader_charge_e": -0.46}]}, "end_over_the_start_eV": {"r²SCAN": 1.82, "HSE06": 1.82, "DD-PBE0": 1.83, "HISS": 1.83, "HSE06, relaxed": 1.82}, "barrier_eV": {"r²SCAN": 2.81, "HSE06": 2.87, "DD-PBE0": 2.88, "HISS": 3.05, "HSE06, relaxed": 2.84}, "barrier's_range_across_methods": {"eV": 0.24, "percent_of_their_mean": 8}, "zero-point_change_eV": -0.03, "rates": {"100 °C": {"prefactor_THz": 89.0, "log10_of_the_rate_per_second": {"r²SCAN": -24.0, "HSE06": -24.8, "DD-PBE0": -24.9, "HISS": -27.3, "HSE06, relaxed": -24.4}, "range_in_decades": 3.3, "H's_rate_over_D's": 1.2}, "250 °C": {"prefactor_THz": 77.0, "log10_of_the_rate_per_second": {"r²SCAN": -13.2, "HSE06": -13.7, "DD-PBE0": -13.8, "HISS": -15.5, "HSE06, relaxed": -13.5}, "range_in_decades": 2.4, "H's_rate_over_D's": 1.1}, "400 °C": {"prefactor_THz": 71.0, "log10_of_the_rate_per_second": {"r²SCAN": -7.2, "HSE06": -7.6, "DD-PBE0": -7.7, "HISS": -9.0, "HSE06, relaxed": -7.4}, "range_in_decades": 1.8, "H's_rate_over_D's": 1.1}}}]}], "note_on_the_runs": "A run of rough relaxations has up to four, with the time of all and the steps of the longest.", "run_times": ["rough r²SCAN relaxations of a search, in our DFT code, 15 runs (156 atoms): 406 to 996 s each on 4 vCPUs (AMD EPYC, AMD EPYC 9755, Intel Xeon).", "rough r²SCAN bands, with their saddles and descents, in our DFT code, 42 runs (156 atoms): 395 to 4,533 s each on 4 vCPUs (AMD EPYC, AMD EPYC 9755, Intel Xeon).", "r²SCAN saddle search and single point, in our DFT code, 3 runs (156 atoms): 202 to 213 s each on 8 vCPUs (AMD EPYC).", "single points in HSE06, DD-PBE0, HISS, with the search for lower states, in our DFT code, 6 runs (156 atoms): 37 to 49 s each on one H100.", "HSE06 saddle search and single point, in our DFT code, 3 runs (156 atoms): 36 to 47 s each on one H100.", "r²SCAN relaxation and single point, in our DFT code, 3 runs (156 atoms): 162 to 722 s each on 8 vCPUs (AMD EPYC, Intel Xeon).", "HSE06 relaxation and single point, in our DFT code, 3 runs (156 atoms): 23 to 32 s each on one H100.", "the whole cell's rough r²SCAN force constants, by finite differences, in our DFT code, 4 runs (156 atoms): 146 to 181 s each on one H100."]}